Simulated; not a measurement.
{"series": "Thermal ALD from TiCpCl3 and AlI3 and then H2", "what_changes": "the film or its face", "about": "These values are gathered from the members' own records, and the series may have further members that aren't given here. A pair of members is compared in the methods that have both. The methods disagree on it if two put it in opposite orders, each by more than any stated margin, and it's otherwise too close to tell if one is within that margin. Signs are counted likewise. A percentage is null where the mean size is within the margin. Agreement between methods doesn't show that they're right.", "quantities": [{"quantity": "the lowest temperature at which one dose of the precursor by itself leaves a C atom a nm² in broken ligands, in K", "methods_and_checks": ["Our own mean-field simulations of thermal ALD on one face of the film, every 25 °C from 50 to 650 °C, with rate constants from plane-wave DFT: rev-vdW-DF2's structures and vibrations, and each functional's single points. Doses are 10 Pa of the precursor for 2 s and 100 Pa of each co-reactant for 10 s. optB88-vdW is close kin to rev-vdW-DF2, and RPBE has no dispersion, which can give a molecule a false barrier to landing. The model has only the film's own surface and buries free carbon only where a quantity says so, so it can miss the decomposition that ends a real window. It assumes that by-products never return, so that an uphill cycle can run, that a dose of Si or B limits itself, and that just one layer of a compound film can react in a cycle, and mixes freely. It also assumes that H and a co-reactant's own species don't crowd the precursor's, though in DFT's layers they do. Many windows rest on that, so a note gives rev-vdW-DF2's value with shared crowding where it differs. Each cycle has its own list of steps, whose choice can change a carbon-bearing precursor's growth hundreds of times, and decide whether there is any. A full layer can jam, since a step's products need their whole size in it, which can give a false lack of growth. Growth can be very sensitive to those sizes: making one residue 7% smaller cut one cycle's a hundredfold, and giving fragments that differ only in H their own sizes, in place of one, moved some onsets by over 200 K, in several functionals alike. Growth counts as the film's where it's near its composition, the precursor doesn't go on depositing with its residues, and no one foreign solid stays favoured, with over one atom a nm² of its foreign elements on the face, through all the doses (in unlimited growth, the precursor's) of the last cycle, or of most of the last ones where they swing. One usually is after some dose, so a real film may be impure. Growth doesn't count as self-limited where a longer dose of the precursor, or of a co-reactant with Al or Zn, was found to raise the deposit steeply, to several layers. All four functionals put every checked deposition from a halide, a carbonyl or RuO4 too far uphill, by about half of its enthalpy's mean size, so a lack of growth, or etching, may be false even where they agree. This model missed our pass mark against published processes (70% of each outcome right, and temperatures within 50 K, better than guessing their median and 75% in order). So did an earlier version, whose cases guided its changes. It ran at its own doses, on flat faces, and is fitted to no case, but wasn't built blind to any. Growth counted, self-limited or not, at any temperature that the paper tried, unless one foreign solid stayed favoured. The figures are rev-vdW-DF2's. Its new cases are too few for a pass. Of 6 processes that grew the metal, it grew it in 3, but all of those are just old cases with one more dose. In 6 that grew an oxide or a nitride, it grew no metal, but nothing else either. For 7 precursors, its temperatures of decomposition were a mean 219 K from the published ones (42% of the absolute temperature; +162 K with its sign), or 120 K (23%; +40 K) if their carbon can become graphite, against 85 K for guessing their median. Many of the published ones are only upper bounds, and one is disputed. On the old cases, which are no test of the changes, it grew the metal in 19 of the 24 that did (RPBE in 4, and rev-vdW-DF2 in 2 if every adsorbate crowds every other), and wrongly in 3 of the 11 that didn't. It was off by 78 K (16%; +58 K) in 18 lowest reported temperatures of growth, against 47 K for guessing, and by 267 K (50%; +255 K) in 8 of decomposition, or 126 K (24%; +37 K) with graphite, against 86 K. Temperatures outside 50 to 650 °C count as those ends, and without graphite 9 of the 15 precursors didn't decompose below 650 °C. Most of the processes that grew the metal burn the ligands of Ru, Rh or Ir, and none confirms the model's growth from a chloride, or of a silicide or an aluminide. The model also missed our pass mark on published processes for Co, Cu, Ni, Pt, W and four nitrides, with no silicide or aluminide among them. They were listed beforehand, but the model was then changed after runs on closely related cycles, and a few weren't calculated. In rev-vdW-DF2 it grew the metal in 13 of 15 that did (7 if every adsorbate crowds every other, and 4 in RPBE), though two of those were only a Cu precursor's own decomposition. The count stayed at 13 until more of nitrogen's steps were added, which made it 14, but that came after these results had been seen, so the gain is no test. It grew the metal in just 2 of 12 more that had been set aside as poorer tests. It grew a conducting nitride in 2 of 10 that did, and only from 450 °C. Of 28 that gave an oxide, another nitride or nothing, it wrongly grew the conductor in 11 (4 with that crowding), and nothing in 14. With O₂ or O₃ as the only co-reactant, all 12 processes of Co, Cu, Ni and W really gave oxides, but it gave the metal in 7. It was off by a mean 122 K (23% of the absolute temperature; +89 K with its sign) in 11 lowest reported temperatures of growth, most of all on the nitrides, against 79 K for guessing their median. In 11 temperatures of decomposition, many only bounds and none on Cu or Ni, it was off by 264 K (51%; +264 K), or 135 K (26%; +84 K) with graphite, against 66 K. Those figures count as 650 °C the 2 that didn't grow below that, and the 7 that didn't decompose (1 with graphite)."], "members": [{"member": "Al₃Ti(110)", "note": "None up to 923 K in RPBE. With shared crowding, 548 K. The precursor's carbon has no sink in the model's main runs, so any that stays shuts the face, and limits the growth by assumption. A lack of deposition by the precursor alone, or a window's upper end, is therefore no sign that it's stable. In the other limit, if its carbon can also become graphite with no barrier, which may be too easy, the precursor alone first goes on depositing at 350 °C in rev-vdW-DF2. Only bare C atoms and chains become graphite, so any other fragments can jam the face, and delay that by over 100 K.", "rev-vdW-DF2": 498.0, "r²SCAN+rVV10": 573.0, "optB88-vdW": 548.0}, {"member": "γ-TiAl(110)", "note": "None up to 923 K in RPBE. With shared crowding, 698 K. The precursor's carbon has no sink in the model's main runs, so any that stays shuts the face, and limits the growth by assumption. A lack of deposition by the precursor alone, or a window's upper end, is therefore no sign that it's stable. In the other limit, if its carbon can also become graphite with no barrier, which may be too easy, the precursor alone first goes on depositing at 425 °C in rev-vdW-DF2. Only bare C atoms and chains become graphite, so any other fragments can jam the face, and delay that by over 100 K. Near or below the simulated amounts of C*, DFT's layers rebuild the face or react, so their saturation is unsure, and a real face may go on reacting.", "rev-vdW-DF2": 548.0, "r²SCAN+rVV10": 573.0, "optB88-vdW": 573.0}], "agreement": {"margin": 25.0, "all methods": {"on_each_member's_sign": {"agree": 2, "disagree": 0}, "on_each_pair's_order": {"agree": 0, "disagree": 0, "too_close_to_tell": 1}}, "r²SCAN+rVV10 against rev-vdW-DF2": {"on_each_member's_sign": {"agree": 2, "disagree": 0}, "on_each_pair's_order": {"agree": 0, "disagree": 0, "too_close_to_tell": 1}, "mean_difference": 50.0, "mean_absolute_difference_as_percent_of_the_mean_size": 9.6, "mean_absolute_difference_in_changes_between_members_as_percent_of_their_mean_size": 100.0}, "optB88-vdW against rev-vdW-DF2": {"on_each_member's_sign": {"agree": 2, "disagree": 0}, "on_each_pair's_order": {"agree": 0, "disagree": 0, "too_close_to_tell": 1}, "mean_difference": 37.5, "mean_absolute_difference_as_percent_of_the_mean_size": 7.2, "mean_absolute_difference_in_changes_between_members_as_percent_of_their_mean_size": 50.0}}}, {"quantity": "the lowest temperature at which the precursor by itself goes on depositing if its carbon can also become graphite with no barrier, in K", "methods_and_checks": ["Our own mean-field simulations of thermal ALD on one face of the film, every 25 °C from 50 to 650 °C, with rate constants from plane-wave DFT: rev-vdW-DF2's structures and vibrations, and each functional's single points. Doses are 10 Pa of the precursor for 2 s and 100 Pa of each co-reactant for 10 s. optB88-vdW is close kin to rev-vdW-DF2, and RPBE has no dispersion, which can give a molecule a false barrier to landing. The model has only the film's own surface and buries free carbon only where a quantity says so, so it can miss the decomposition that ends a real window. It assumes that by-products never return, so that an uphill cycle can run, that a dose of Si or B limits itself, and that just one layer of a compound film can react in a cycle, and mixes freely. It also assumes that H and a co-reactant's own species don't crowd the precursor's, though in DFT's layers they do. Many windows rest on that, so a note gives rev-vdW-DF2's value with shared crowding where it differs. Each cycle has its own list of steps, whose choice can change a carbon-bearing precursor's growth hundreds of times, and decide whether there is any. A full layer can jam, since a step's products need their whole size in it, which can give a false lack of growth. Growth can be very sensitive to those sizes: making one residue 7% smaller cut one cycle's a hundredfold, and giving fragments that differ only in H their own sizes, in place of one, moved some onsets by over 200 K, in several functionals alike. Growth counts as the film's where it's near its composition, the precursor doesn't go on depositing with its residues, and no one foreign solid stays favoured, with over one atom a nm² of its foreign elements on the face, through all the doses (in unlimited growth, the precursor's) of the last cycle, or of most of the last ones where they swing. One usually is after some dose, so a real film may be impure. Growth doesn't count as self-limited where a longer dose of the precursor, or of a co-reactant with Al or Zn, was found to raise the deposit steeply, to several layers. All four functionals put every checked deposition from a halide, a carbonyl or RuO4 too far uphill, by about half of its enthalpy's mean size, so a lack of growth, or etching, may be false even where they agree. This model missed our pass mark against published processes (70% of each outcome right, and temperatures within 50 K, better than guessing their median and 75% in order). So did an earlier version, whose cases guided its changes. It ran at its own doses, on flat faces, and is fitted to no case, but wasn't built blind to any. Growth counted, self-limited or not, at any temperature that the paper tried, unless one foreign solid stayed favoured. The figures are rev-vdW-DF2's. Its new cases are too few for a pass. Of 6 processes that grew the metal, it grew it in 3, but all of those are just old cases with one more dose. In 6 that grew an oxide or a nitride, it grew no metal, but nothing else either. For 7 precursors, its temperatures of decomposition were a mean 219 K from the published ones (42% of the absolute temperature; +162 K with its sign), or 120 K (23%; +40 K) if their carbon can become graphite, against 85 K for guessing their median. Many of the published ones are only upper bounds, and one is disputed. On the old cases, which are no test of the changes, it grew the metal in 19 of the 24 that did (RPBE in 4, and rev-vdW-DF2 in 2 if every adsorbate crowds every other), and wrongly in 3 of the 11 that didn't. It was off by 78 K (16%; +58 K) in 18 lowest reported temperatures of growth, against 47 K for guessing, and by 267 K (50%; +255 K) in 8 of decomposition, or 126 K (24%; +37 K) with graphite, against 86 K. Temperatures outside 50 to 650 °C count as those ends, and without graphite 9 of the 15 precursors didn't decompose below 650 °C. Most of the processes that grew the metal burn the ligands of Ru, Rh or Ir, and none confirms the model's growth from a chloride, or of a silicide or an aluminide. The model also missed our pass mark on published processes for Co, Cu, Ni, Pt, W and four nitrides, with no silicide or aluminide among them. They were listed beforehand, but the model was then changed after runs on closely related cycles, and a few weren't calculated. In rev-vdW-DF2 it grew the metal in 13 of 15 that did (7 if every adsorbate crowds every other, and 4 in RPBE), though two of those were only a Cu precursor's own decomposition. The count stayed at 13 until more of nitrogen's steps were added, which made it 14, but that came after these results had been seen, so the gain is no test. It grew the metal in just 2 of 12 more that had been set aside as poorer tests. It grew a conducting nitride in 2 of 10 that did, and only from 450 °C. Of 28 that gave an oxide, another nitride or nothing, it wrongly grew the conductor in 11 (4 with that crowding), and nothing in 14. With O₂ or O₃ as the only co-reactant, all 12 processes of Co, Cu, Ni and W really gave oxides, but it gave the metal in 7. It was off by a mean 122 K (23% of the absolute temperature; +89 K with its sign) in 11 lowest reported temperatures of growth, most of all on the nitrides, against 79 K for guessing their median. In 11 temperatures of decomposition, many only bounds and none on Cu or Ni, it was off by 264 K (51%; +264 K), or 135 K (26%; +84 K) with graphite, against 66 K. Those figures count as 650 °C the 2 that didn't grow below that, and the 7 that didn't decompose (1 with graphite)."], "members": [{"member": "Al₃Ti(110)", "note": "No temperature can be given in RPBE. The precursor's carbon has no sink in the model's main runs, so any that stays shuts the face, and limits the growth by assumption. A lack of deposition by the precursor alone, or a window's upper end, is therefore no sign that it's stable. In the other limit, if its carbon can also become graphite with no barrier, which may be too easy, the precursor alone first goes on depositing at 350 °C in rev-vdW-DF2. Only bare C atoms and chains become graphite, so any other fragments can jam the face, and delay that by over 100 K.", "rev-vdW-DF2": 623.0, "r²SCAN+rVV10": 648.0, "optB88-vdW": 623.0}, {"member": "γ-TiAl(110)", "note": "No temperature can be given in RPBE. With shared crowding, 723 K. The precursor's carbon has no sink in the model's main runs, so any that stays shuts the face, and limits the growth by assumption. A lack of deposition by the precursor alone, or a window's upper end, is therefore no sign that it's stable. In the other limit, if its carbon can also become graphite with no barrier, which may be too easy, the precursor alone first goes on depositing at 425 °C in rev-vdW-DF2. Only bare C atoms and chains become graphite, so any other fragments can jam the face, and delay that by over 100 K. Near or below the simulated amounts of C*, DFT's layers rebuild the face or react, so their saturation is unsure, and a real face may go on reacting.", "rev-vdW-DF2": 698.0, "r²SCAN+rVV10": 773.0, "optB88-vdW": 698.0}], "agreement": {"margin": 25.0, "all methods": {"on_each_member's_sign": {"agree": 2, "disagree": 0}, "on_each_pair's_order": {"agree": 1, "disagree": 0}}, "r²SCAN+rVV10 against rev-vdW-DF2": {"on_each_member's_sign": {"agree": 2, "disagree": 0}, "on_each_pair's_order": {"agree": 1, "disagree": 0}, "mean_difference": 50.0, "mean_absolute_difference_as_percent_of_the_mean_size": 7.6, "mean_absolute_difference_in_changes_between_members_as_percent_of_their_mean_size": 66.7}, "optB88-vdW against rev-vdW-DF2": {"on_each_member's_sign": {"agree": 2, "disagree": 0}, "on_each_pair's_order": {"agree": 1, "disagree": 0}, "mean_difference": 0.0, "mean_absolute_difference_as_percent_of_the_mean_size": 0.0, "mean_absolute_difference_in_changes_between_members_as_percent_of_their_mean_size": 0.0}}}, {"quantity": "the width of the film's window of self-limited growth up to 400 °C, in K (25 for each temperature in it)", "methods_and_checks": ["Our own mean-field simulations of thermal ALD on one face of the film, every 25 °C from 50 to 650 °C, with rate constants from plane-wave DFT: rev-vdW-DF2's structures and vibrations, and each functional's single points. Doses are 10 Pa of the precursor for 2 s and 100 Pa of each co-reactant for 10 s. optB88-vdW is close kin to rev-vdW-DF2, and RPBE has no dispersion, which can give a molecule a false barrier to landing. The model has only the film's own surface and buries free carbon only where a quantity says so, so it can miss the decomposition that ends a real window. It assumes that by-products never return, so that an uphill cycle can run, that a dose of Si or B limits itself, and that just one layer of a compound film can react in a cycle, and mixes freely. It also assumes that H and a co-reactant's own species don't crowd the precursor's, though in DFT's layers they do. Many windows rest on that, so a note gives rev-vdW-DF2's value with shared crowding where it differs. Each cycle has its own list of steps, whose choice can change a carbon-bearing precursor's growth hundreds of times, and decide whether there is any. A full layer can jam, since a step's products need their whole size in it, which can give a false lack of growth. Growth can be very sensitive to those sizes: making one residue 7% smaller cut one cycle's a hundredfold, and giving fragments that differ only in H their own sizes, in place of one, moved some onsets by over 200 K, in several functionals alike. Growth counts as the film's where it's near its composition, the precursor doesn't go on depositing with its residues, and no one foreign solid stays favoured, with over one atom a nm² of its foreign elements on the face, through all the doses (in unlimited growth, the precursor's) of the last cycle, or of most of the last ones where they swing. One usually is after some dose, so a real film may be impure. Growth doesn't count as self-limited where a longer dose of the precursor, or of a co-reactant with Al or Zn, was found to raise the deposit steeply, to several layers. All four functionals put every checked deposition from a halide, a carbonyl or RuO4 too far uphill, by about half of its enthalpy's mean size, so a lack of growth, or etching, may be false even where they agree. This model missed our pass mark against published processes (70% of each outcome right, and temperatures within 50 K, better than guessing their median and 75% in order). So did an earlier version, whose cases guided its changes. It ran at its own doses, on flat faces, and is fitted to no case, but wasn't built blind to any. Growth counted, self-limited or not, at any temperature that the paper tried, unless one foreign solid stayed favoured. The figures are rev-vdW-DF2's. Its new cases are too few for a pass. Of 6 processes that grew the metal, it grew it in 3, but all of those are just old cases with one more dose. In 6 that grew an oxide or a nitride, it grew no metal, but nothing else either. For 7 precursors, its temperatures of decomposition were a mean 219 K from the published ones (42% of the absolute temperature; +162 K with its sign), or 120 K (23%; +40 K) if their carbon can become graphite, against 85 K for guessing their median. Many of the published ones are only upper bounds, and one is disputed. On the old cases, which are no test of the changes, it grew the metal in 19 of the 24 that did (RPBE in 4, and rev-vdW-DF2 in 2 if every adsorbate crowds every other), and wrongly in 3 of the 11 that didn't. It was off by 78 K (16%; +58 K) in 18 lowest reported temperatures of growth, against 47 K for guessing, and by 267 K (50%; +255 K) in 8 of decomposition, or 126 K (24%; +37 K) with graphite, against 86 K. Temperatures outside 50 to 650 °C count as those ends, and without graphite 9 of the 15 precursors didn't decompose below 650 °C. Most of the processes that grew the metal burn the ligands of Ru, Rh or Ir, and none confirms the model's growth from a chloride, or of a silicide or an aluminide. The model also missed our pass mark on published processes for Co, Cu, Ni, Pt, W and four nitrides, with no silicide or aluminide among them. They were listed beforehand, but the model was then changed after runs on closely related cycles, and a few weren't calculated. In rev-vdW-DF2 it grew the metal in 13 of 15 that did (7 if every adsorbate crowds every other, and 4 in RPBE), though two of those were only a Cu precursor's own decomposition. The count stayed at 13 until more of nitrogen's steps were added, which made it 14, but that came after these results had been seen, so the gain is no test. It grew the metal in just 2 of 12 more that had been set aside as poorer tests. It grew a conducting nitride in 2 of 10 that did, and only from 450 °C. Of 28 that gave an oxide, another nitride or nothing, it wrongly grew the conductor in 11 (4 with that crowding), and nothing in 14. With O₂ or O₃ as the only co-reactant, all 12 processes of Co, Cu, Ni and W really gave oxides, but it gave the metal in 7. It was off by a mean 122 K (23% of the absolute temperature; +89 K with its sign) in 11 lowest reported temperatures of growth, most of all on the nitrides, against 79 K for guessing their median. In 11 temperatures of decomposition, many only bounds and none on Cu or Ni, it was off by 264 K (51%; +264 K), or 135 K (26%; +84 K) with graphite, against 66 K. Those figures count as 650 °C the 2 that didn't grow below that, and the 7 that didn't decompose (1 with graphite)."], "members": [{"member": "Al₃Ti(110)", "note": "The precursor's carbon has no sink in the model's main runs, so any that stays shuts the face, and limits the growth by assumption. A lack of deposition by the precursor alone, or a window's upper end, is therefore no sign that it's stable. In the other limit, if its carbon can also become graphite with no barrier, which may be too easy, the precursor alone first goes on depositing at 350 °C in rev-vdW-DF2. Only bare C atoms and chains become graphite, so any other fragments can jam the face, and delay that by over 100 K. In rev-vdW-DF2 at 350 to 400 °C a dose converts or removes nearly all of the main solid in the one layer within reach, so with a deeper reach it might go on.", "rev-vdW-DF2": 0.0, "r²SCAN+rVV10": 0.0, "optB88-vdW": 0.0, "RPBE": 0.0}, {"member": "γ-TiAl(110)", "note": "The precursor's carbon has no sink in the model's main runs, so any that stays shuts the face, and limits the growth by assumption. A lack of deposition by the precursor alone, or a window's upper end, is therefore no sign that it's stable. In the other limit, if its carbon can also become graphite with no barrier, which may be too easy, the precursor alone first goes on depositing at 425 °C in rev-vdW-DF2. Only bare C atoms and chains become graphite, so any other fragments can jam the face, and delay that by over 100 K. In rev-vdW-DF2 at 350 to 400 °C a dose converts or removes nearly all of the main solid in the one layer within reach, so with a deeper reach it might go on. Near or below the simulated amounts of C* and I*, DFT's layers rebuild the face or react, so their saturation is unsure, and a real face may go on reacting.", "rev-vdW-DF2": 0.0, "r²SCAN+rVV10": 0.0, "optB88-vdW": 0.0, "RPBE": 0.0}], "agreement": {"margin": 25.0, "all methods but RPBE": {"on_each_member's_sign": {"agree": 0, "disagree": 0, "too_close_to_tell": 2}, "on_each_pair's_order": {"agree": 0, "disagree": 0, "too_close_to_tell": 1}}, "all methods": {"on_each_member's_sign": {"agree": 0, "disagree": 0, "too_close_to_tell": 2}, "on_each_pair's_order": {"agree": 0, "disagree": 0, "too_close_to_tell": 1}}, "r²SCAN+rVV10 against rev-vdW-DF2": {"on_each_member's_sign": {"agree": 0, "disagree": 0, "too_close_to_tell": 2}, "on_each_pair's_order": {"agree": 0, "disagree": 0, "too_close_to_tell": 1}, "mean_difference": 0.0, "mean_absolute_difference_as_percent_of_the_mean_size": null, "mean_absolute_difference_in_changes_between_members_as_percent_of_their_mean_size": null}, "optB88-vdW against rev-vdW-DF2": {"on_each_member's_sign": {"agree": 0, "disagree": 0, "too_close_to_tell": 2}, "on_each_pair's_order": {"agree": 0, "disagree": 0, "too_close_to_tell": 1}, "mean_difference": 0.0, "mean_absolute_difference_as_percent_of_the_mean_size": null, "mean_absolute_difference_in_changes_between_members_as_percent_of_their_mean_size": null}, "RPBE against rev-vdW-DF2": {"on_each_member's_sign": {"agree": 0, "disagree": 0, "too_close_to_tell": 2}, "on_each_pair's_order": {"agree": 0, "disagree": 0, "too_close_to_tell": 1}, "mean_difference": 0.0, "mean_absolute_difference_as_percent_of_the_mean_size": null, "mean_absolute_difference_in_changes_between_members_as_percent_of_their_mean_size": null}}}]}